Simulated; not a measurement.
{"subject": "Diffusion of Zr along the coincidence interface of Cu(111) with Ru(0001)", "series": ["Solutes and the host's own atoms diffusing along the coincidence interface of Cu(111) with Ru(0001), in which the moving element changes", "Diffusion of Zr along interfaces of Cu (fcc), in which the liner or cap changes"], "method": "Plane-wave PAW r²SCAN, at a cutoff of 450 eV, with no spin–orbit coupling, zero-point energy, tunnelling or entropy. The periodic cell has 417 sites and one defect, 15.8 Å from its images. Its size is fixed, as are the atoms at its second interface, 14.7 Å away through the Cu and 8.7 Å on the other side. The perfect crystal's cell has 108 sites, and meshes that are about as dense. A learned potential proposed the defect's forms and the hops between them, some of several atoms at once, from 4.5 Å into the Cu, where heights are negative, to 1.0 Å beyond the interface. The guest wasn't tried on the sites of the Ru or inside that, where it may lie lower. An optimiser of ours then relaxed on r²SCAN's forces the forms that might be lowest, and the forms and saddles of the lowest routes, aiming at 0.03 eV/Å, on 2 k-points and with a Gaussian smearing of 0.25 eV. Those runs had no spin. It passed by those of the host's hops that the potential, corrected by the case's DFT results, put about 0.3 eV or more under their route's top. Hops in which atoms pass from site to site in a ring round the cell were left out. Each relaxed hop was traced from end to end, in steps that move no atom by more than about 1 Å, so a short one may have no points but its ends and its top. No frequencies were calculated. Each energy is a single point on 12 k-points, with a search for lower electronic states, extrapolated from a smearing of 0.15 eV. There the program solves a few k-points and interpolates to the rest, and the search's trials take a coarser mesh. The other methods are such single points on r²SCAN's deciding structures, on 12 k-points, scaled to their own volume of Cu: PBEsol (360 eV, lengths × 0.9964) and RPBE (360 eV, lengths × 1.0269). Lengths, charges and moments are r²SCAN's. A route is a chain of hops that carries Zr on without end, at least partly along the named direction, and its migration barrier is its highest point over that defect's lowest form. A guest and its vacancy or extra atom travel together, within about half the cell's width, so routes on which they part are left out. Each activation energy counts from the lowest state in its own cell, so where the interface binds the mover it can have a higher one than the crystal and still carry more. An activation energy adds the cost of forming that defect from the lowest state of Zr in the same cell, with the host's atoms taken from or given to the perfect crystal.", "known_errors": "In random cases without a gap, a second search, twice as hard and on another potential, changed the easiest direction's value by 0.03 eV on average (2% of the mean value), and by over 0.1 eV in 4 of 32, and the other direction's by 0.02 eV on average (1% of the mean value), and by over 0.1 eV in 3 of 32. In tests, mostly of metals' grain boundaries, a new search in a cell of about twice the area changed the easiest direction's value by 0.15 eV on average (8% of the mean value), and by over 0.1 eV in 7 of 12, and the other direction's by 0.13 eV on average (6% of the mean value), and by over 0.1 eV in 3 of 11. One ordered boundary or interface at 0 K isn't a real one, which is more disordered and has many routes.", "lab_check": "This sort missed its lab check, of activation energies along wires' interfaces. Differences between liners or caps were off by 0.39 eV, or 128% of their measured size. Real liners and caps are often amorphous, and ours are crystals.", "clean_interface": {"method": "r²SCAN", "surface_cells_of_wire_and_partner": [13, 12], "angle_between_their_shortest_lattice_vectors_deg": 16.1, "wire_strain_percent": 0, "partner_principal_strains_percent": [-2.7, -2.7], "wire_thickness_A": 14.7, "partner_thickness_A": 8.7, "wire_atoms_in_a_full_layer": 13, "wire_atoms_added_at_the_interface": 0, "wires_outer_layers": [{"atoms": 13, "spacing_from_the_partners_first_layer_A": 2.29}], "pairs_across_the_interface": {"Cu-Ru": {"shortest_A": 2.47, "within_3.34_A": {"pairs_per_nm2": 58.4, "mean_A": 2.85}}}, "work_of_separation_J_m2": 3.27, "work_of_parting_one_layer_within_the_wire_J_m2": 3.22, "found_by": "learned potentials' searches over translations and the number of the wire's atoms, with the lowest forms relaxed in r²SCAN. The orientation and termination were chosen, and the interface was kept sharp."}, "doubts": ["This cell has three times the area of our usual one for this interface, in which a defect can join its own image, so other movers' values in that one aren't strictly comparable."], "in_the_perfect_crystal": [{"defect": "Zr on a site", "searched": {"PET-MAD": {"starts": 5, "forms": 1}, "r²SCAN": {"forms": 1}}, "forms": [{"form": "A", "Zr": {"neighbours_A": {"Cu": [2.63, 2.63, 2.63, 2.63, 2.63, 2.63, 2.63, 2.63, 2.63, 2.63, 2.64, 2.64]}, "next_atom_beyond_those_A": 3.56, "Voronoi_volume_A3": 12.9, "from_the_nearest_Cu_site_A": 0.0, "Bader_charge_e": 1.51}, "over_the_lowest_form_eV": {"r²SCAN": 0.0}}], "lowest_form_over_the_lowest_state_of_Zr_here_eV": {"r²SCAN": 0.0, "PBEsol": 0.0, "RPBE": 0.0}}, {"defect": "Zr in place of Cu, with one Cu vacancy", "searched": {"PET-MAD": {"starts": 20, "forms": 6, "paths": 9}, "r²SCAN": {"forms": 2, "paths": 2}}, "forms": [{"form": "A", "Zr": {"neighbours_A": {"Cu": [2.57, 2.57, 2.57, 2.57, 2.64, 2.64, 2.74, 2.74, 2.74, 2.74, 2.83]}, "next_atom_beyond_those_A": 3.25, "Voronoi_volume_A3": 14.6, "from_the_nearest_Cu_site_A": 0.35, "Bader_charge_e": 1.55}, "emptiest_Cu_site_before_it_was_emptied": {"neighbours_A": {"Cu": [2.53, 2.53, 2.53, 2.53, 2.53, 2.53, 2.53, 2.53, 2.53, 2.53, 2.53, 2.53]}, "next_atom_beyond_those_A": 3.58, "Voronoi_volume_A3": 11.4}, "nearest_atom_to_that_site_now_A": 2.18, "Zr_to_that_A": 2.18, "over_the_lowest_form_eV": {"r²SCAN": 0.0}}, {"form": "B", "Zr": {"neighbours_A": {"Cu": [2.62, 2.63, 2.63, 2.63, 2.63, 2.63, 2.63, 2.64, 2.64, 2.64, 2.65, 2.65]}, "next_atom_beyond_those_A": 3.54, "Voronoi_volume_A3": 12.9, "from_the_nearest_Cu_site_A": 0.03, "Bader_charge_e": 1.51}, "emptiest_Cu_site_before_it_was_emptied": {"neighbours_A": {"Cu": [2.53, 2.53, 2.53, 2.53, 2.53, 2.53, 2.53, 2.53, 2.53, 2.53, 2.53, 2.53]}, "next_atom_beyond_those_A": 3.58, "Voronoi_volume_A3": 11.4}, "nearest_atom_to_that_site_now_A": 2.42, "Zr_to_that_A": 4.36, "over_the_lowest_form_eV": {"r²SCAN": 0.24}}], "lowest_form_over_the_lowest_state_of_Zr_here_eV": {"r²SCAN": 0.86, "PBEsol": 0.96, "RPBE": 0.81}, "main_hops": [{"hop": 1, "between_forms": ["A", "A"], "atoms_that_move_A": [["Zr", 1.84]], "Zr_at_the_top": {"neighbours_A": {"Cu": [2.49, 2.49, 2.5, 2.5, 2.8, 2.81, 2.81, 2.81]}, "next_atom_beyond_those_A": 3.27, "Voronoi_volume_A3": 15.7, "Bader_charge_e": 1.59}, "top_over_its_two_ends_eV": {"r²SCAN": [0.28, 0.28]}, "top_over_the_lowest_form_eV": {"r²SCAN": 0.28}}, {"hop": 2, "between_forms": ["A", "B"], "atoms_that_move_A": [["Cu", 2.4]], "Cu_at_the_top": {"neighbours_A": {"Cu": [2.33, 2.34, 2.35, 2.35]}, "next_atom_beyond_those_A": 2.7, "Voronoi_volume_A3": 14.4, "Bader_charge_e": -0.0}, "top_over_its_two_ends_eV": {"r²SCAN": [0.7, 0.45]}, "top_over_the_lowest_form_eV": {"r²SCAN": 0.7}}], "lowest_route_in_any_direction": {"hops_in_a_repeat": 7, "repeat_A": 2.53, "highest_hop": 2, "migration_barrier_eV": {"r²SCAN": 0.7, "PBEsol": 0.71, "RPBE": 0.58}}}, {"defect": "Zr as an interstitial, or on a site beside an interstitial Cu atom", "not_calculated": "The learned potential put this defect's forms, and any routes that it found, over 1 eV above another's."}], "at_the_interface": [{"defect": "Zr on a site", "searched": {"PET-MAD": {"starts": 26, "forms": 10}, "r²SCAN": {"forms": 1}}, "forms": [{"form": "A", "Zr": {"height_A": -1.03, "neighbours_A": {"Ru": [2.4], "Cu": [2.67, 2.67, 2.69, 2.69, 2.69, 2.7, 2.7, 2.73, 2.73]}, "next_atom_beyond_those_A": 3.16, "Voronoi_volume_A3": 14.3, "from_the_nearest_Cu_site_A": 0.29, "Bader_charge_e": 1.54}, "over_the_lowest_form_eV": {"r²SCAN": 0.0}}], "lowest_form_over_the_lowest_state_of_Zr_here_eV": {"r²SCAN": 0.0, "PBEsol": 0.0, "RPBE": 0.0}}, {"defect": "Zr in place of Cu, with one Cu vacancy", "searched": {"PET-MAD": {"starts": 280, "forms": 222, "paths": 207}, "r²SCAN": {"forms": 13, "paths": 11, "further_tops_looked_at": 5}}, "forms": [{"form": "A", "Zr": {"height_A": -1.04, "neighbours_A": {"Ru": [2.55, 2.63, 2.85], "Cu": [2.56, 2.59, 2.62, 2.8, 2.95, 3.01, 3.11, 3.16]}, "next_atom_beyond_those_A": 3.28, "Voronoi_volume_A3": 16.1, "from_the_nearest_Cu_site_A": 0.77, "Bader_charge_e": 1.56}, "emptiest_Cu_site_before_it_was_emptied": {"height_A": -1.15, "neighbours_A": {"Cu": [2.44, 2.46, 2.47, 2.48, 2.52, 2.6, 2.6, 2.61, 2.63], "Ru": [2.51, 2.84, 3.04]}, "next_atom_beyond_those_A": 3.45, "Voronoi_volume_A3": 12.2}, "nearest_atom_to_that_site_now_A": 1.72, "Zr_to_that_A": 1.72, "over_the_lowest_form_eV": {"r²SCAN": 0.0}}, {"form": "B", "Zr": {"height_A": -1.04, "neighbours_A": {"Ru": [2.52, 2.62, 3.06], "Cu": [2.56, 2.59, 2.64, 2.77, 2.96, 3.02, 3.1, 3.14]}, "next_atom_beyond_those_A": 3.23, "Voronoi_volume_A3": 16.1, "from_the_nearest_Cu_site_A": 0.83, "Bader_charge_e": 1.56}, "emptiest_Cu_site_before_it_was_emptied": {"height_A": -1.24, "neighbours_A": {"Cu": [2.44, 2.46, 2.49, 2.51, 2.51, 2.51, 2.53, 2.59, 2.6], "Ru": [2.47]}, "next_atom_beyond_those_A": 3.17, "Voronoi_volume_A3": 12.2}, "nearest_atom_to_that_site_now_A": 1.72, "Zr_to_that_A": 1.72, "over_the_lowest_form_eV": {"r²SCAN": 0.03}}, {"form": "C", "Zr": {"height_A": -1.01, "neighbours_A": {"Ru": [2.56, 2.76, 2.78], "Cu": [2.62, 2.66, 2.68, 2.68, 2.7, 2.72, 2.74, 2.77, 2.8]}, "next_atom_beyond_those_A": 3.56, "Voronoi_volume_A3": 14.0, "from_the_nearest_Cu_site_A": 0.15, "Bader_charge_e": 1.54}, "emptiest_Cu_site_before_it_was_emptied": {"height_A": -1.24, "neighbours_A": {"Cu": [2.44, 2.46, 2.49, 2.51, 2.51, 2.51, 2.53, 2.59, 2.6], "Ru": [2.47]}, "next_atom_beyond_those_A": 3.17, "Voronoi_volume_A3": 12.2}, "nearest_atom_to_that_site_now_A": 2.2, "Zr_to_that_A": 5.0, "over_the_lowest_form_eV": {"r²SCAN": 0.39}}, {"form": "D", "Zr": {"height_A": -1.02, "neighbours_A": {"Ru": [2.56, 2.71, 2.83], "Cu": [2.6, 2.65, 2.67, 2.68, 2.69, 2.74, 2.81, 2.88]}, "next_atom_beyond_those_A": 3.35, "Voronoi_volume_A3": 15.2, "from_the_nearest_Cu_site_A": 0.27, "Bader_charge_e": 1.55}, "emptiest_Cu_site_before_it_was_emptied": {"height_A": -1.1, "neighbours_A": {"Cu": [2.41, 2.49, 2.53, 2.54, 2.57, 2.57, 2.57, 2.58, 2.61], "Ru": [2.56, 2.76, 2.87]}, "next_atom_beyond_those_A": 3.53, "Voronoi_volume_A3": 12.2}, "nearest_atom_to_that_site_now_A": 2.07, "Zr_to_that_A": 2.4, "over_the_lowest_form_eV": {"r²SCAN": 0.61}}, {"form": "E", "Zr": {"height_A": -1.03, "neighbours_A": {"Cu": [2.54, 2.63, 2.63, 2.72, 2.76, 2.81, 2.87, 2.88], "Ru": [2.59, 2.62, 2.94]}, "next_atom_beyond_those_A": 3.28, "Voronoi_volume_A3": 15.4, "from_the_nearest_Cu_site_A": 0.49, "Bader_charge_e": 1.54}, "emptiest_Cu_site_before_it_was_emptied": {"height_A": -1.1, "neighbours_A": {"Cu": [2.41, 2.49, 2.53, 2.54, 2.57, 2.57, 2.57, 2.58, 2.61], "Ru": [2.56, 2.76, 2.87]}, "next_atom_beyond_those_A": 3.53, "Voronoi_volume_A3": 12.2}, "nearest_atom_to_that_site_now_A": 2.09, "Zr_to_that_A": 2.09, "over_the_lowest_form_eV": {"r²SCAN": 0.68}}, {"form": "F", "Zr": {"height_A": -1.01, "neighbours_A": {"Ru": [2.55, 2.76, 2.77], "Cu": [2.57, 2.68, 2.68, 2.71, 2.73, 2.73, 2.74, 2.75, 2.76]}, "next_atom_beyond_those_A": 3.49, "Voronoi_volume_A3": 13.9, "from_the_nearest_Cu_site_A": 0.12, "Bader_charge_e": 1.53}, "emptiest_Cu_site_before_it_was_emptied": {"height_A": -1.12, "neighbours_A": {"Cu": [2.41, 2.44, 2.5, 2.53, 2.55, 2.57, 2.59, 2.6, 2.63], "Ru": [2.56, 2.68]}, "next_atom_beyond_those_A": 3.18, "Voronoi_volume_A3": 12.2}, "nearest_atom_to_that_site_now_A": 2.14, "Zr_to_that_A": 4.28, "over_the_lowest_form_eV": {"r²SCAN": 0.75}}], "lowest_form_over_the_lowest_state_of_Zr_here_eV": {"r²SCAN": 0.53, "PBEsol": 0.63, "RPBE": 0.51}, "main_hops": [{"hop": 1, "between_forms": ["E", "D"], "atoms_that_move_A": [["Zr", 1.91]], "Zr_at_the_top": {"height_A": -1.05, "neighbours_A": {"Cu": [2.52, 2.55, 2.59, 2.75, 2.85, 2.88], "Ru": [2.53, 2.75, 2.89]}, "next_atom_beyond_those_A": 3.18, "Voronoi_volume_A3": 15.9, "Bader_charge_e": 1.57}, "top_over_its_two_ends_eV": {"r²SCAN": [0.19, 0.27]}, "top_over_the_lowest_form_eV": {"r²SCAN": 0.87}}, {"hop": 2, "between_forms": ["one that isn't listed", "one that isn't listed"], "atoms_that_move_A": [["Cu", 2.53]], "Cu_at_the_top": {"height_A": -1.1, "neighbours_A": {"Cu": [2.31, 2.33, 2.35, 2.74, 2.83], "Ru": [2.53, 2.67]}, "next_atom_beyond_those_A": 2.92, "Voronoi_volume_A3": 14.5, "Bader_charge_e": 0.02}, "top_over_the_lowest_form_eV": {"r²SCAN": 1.04}}, {"hop": 3, "between_forms": ["C", "F"], "atoms_that_move_A": [["Cu", 2.78]], "Cu_at_the_top": {"height_A": -1.14, "neighbours_A": {"Cu": [2.3, 2.37, 2.37, 2.6, 2.83, 2.87], "Ru": [2.47, 2.89]}, "next_atom_beyond_those_A": 2.98, "Voronoi_volume_A3": 14.4, "Bader_charge_e": 0.07}, "top_over_its_two_ends_eV": {"r²SCAN": [0.71, 0.35]}, "top_over_the_lowest_form_eV": {"r²SCAN": 1.1}}], "lowest_route_along_[-101]": {"hops_in_a_repeat": 23, "repeat_A": {"[-101]": 8.85, "[1-21]": 2.19}, "highest_hop": 3, "migration_barrier_eV": {"r²SCAN": 1.1, "PBEsol": 1.1, "RPBE": 0.86}}, "lowest_route_along_[1-21]": {"hops_in_a_repeat": 23, "repeat_A": {"[-101]": 8.85, "[1-21]": 2.19}, "highest_hop": 3, "migration_barrier_eV": {"r²SCAN": 1.1, "PBEsol": 1.1, "RPBE": 0.86}}}, {"defect": "Zr as an interstitial, or on a site beside an interstitial Cu atom", "not_calculated": "The learned potential put this defect's forms, and any routes that it found, over 1 eV above another's."}], "result": {"in the perfect crystal": {"carried_in_r²SCAN_by": "Zr in place of Cu, with one Cu vacancy", "activation_energy_eV": {"r²SCAN": 1.56, "PBEsol": 1.67, "RPBE": 1.38}}, "along [-101]": {"carried_in_r²SCAN_by": "Zr in place of Cu, with one Cu vacancy", "activation_energy_eV": {"r²SCAN": 1.63, "PBEsol": 1.72, "RPBE": 1.37}}, "along [1-21]": {"carried_in_r²SCAN_by": "Zr in place of Cu, with one Cu vacancy", "activation_energy_eV": {"r²SCAN": 1.63, "PBEsol": 1.72, "RPBE": 1.37}}, "segregation_energy_eV_negative_if_bound": {"r²SCAN": -1.14, "PBEsol": -1.05, "RPBE": -1.06}, "easiest_top_over_the_lowest_state_in_the_perfect_crystal_eV": {"r²SCAN": 0.49, "PBEsol": 0.67, "RPBE": 0.31}, "easiest_direction_less_the_perfect_crystal_eV": {"r²SCAN": 0.07, "PBEsol": 0.05, "RPBE": -0.01}, "agreement": "In r²SCAN the activation energy is higher along the interface. In PBEsol and RPBE the difference is within 0.05 eV of zero. They span 0.08 eV, or 114% of the largest.", "with_the_segregation_energy_counted": {"about": "That difference plus the segregation energy is the change in the activation energy of the flux of Zr, while it's dilute and in equilibrium with the perfect crystal. A strongly bound one soon fills its sites, and then gains less.", "easiest_direction_less_the_perfect_crystal_eV": {"r²SCAN": -1.07, "PBEsol": -1.0, "RPBE": -1.07}, "agreement": "The methods agree on the sign. In r²SCAN, PBEsol and RPBE that flux has a lower activation energy along the interface. They span 0.07 eV, or 7% of the largest."}, "log10_rates": {"about": "The common logarithm of (kT/h) exp(−E/kT), per second, with that activation energy as E. The prefactor is assumed, and entropies and correlation are left out, so it may be off by a few powers of ten.", "at_100_C": {"easiest direction": {"r²SCAN": -9.1, "PBEsol": -10.3, "RPBE": -5.6, "spread": 4.7}, "perfect crystal": {"r²SCAN": -8.2, "PBEsol": -9.7, "RPBE": -5.7, "spread": 4.0}}, "at_400_C": {"easiest direction": {"r²SCAN": 0.9, "PBEsol": 0.3, "RPBE": 2.9, "spread": 2.6}, "perfect crystal": {"r²SCAN": 1.5, "PBEsol": 0.6, "RPBE": 2.8, "spread": 2.2}}}}, "structures": {"of": "Zr in place of Cu, with one Cu vacancy, at the interface, relaxed in r²SCAN", "cell_A": [[-3.7923, 15.3264, 0.0], [-11.3769, -10.9474, 0.0], [0.0, 0.0, 23.3596]], "interface_at_z_A": 11.68, "symbols": "Ru Ru Ru Ru Ru Ru Ru Ru Ru Ru Ru Ru Ru Ru Ru Ru Ru Ru Ru Ru Ru Ru Ru Ru Ru Ru Ru Ru Ru Ru Ru Ru Ru Ru Ru Ru Cu Cu Cu Cu Cu Cu Cu Cu Cu Cu Cu Cu Cu Cu Cu Cu Cu Cu Cu Cu Cu Cu Cu Cu Cu Cu Cu Cu Cu Cu Cu Cu Cu Cu Cu Cu Cu Cu Cu Ru Ru Ru Ru Ru Ru Ru Ru Ru Ru Ru Ru Ru Ru Ru Ru Ru Ru Ru Ru Ru Ru Ru Ru Ru Ru Ru Ru Ru Ru Ru Ru Ru Ru Ru Ru Ru Ru Ru Ru Ru Ru Ru Ru Ru Ru Ru Ru Ru Ru Ru Ru Ru Ru Ru Ru Ru Ru Ru Ru Ru Ru Ru Ru Ru Ru Ru Ru Ru Ru Ru Ru Ru Ru Ru Ru Ru Ru Ru Ru Ru Ru Ru Ru Ru Ru Ru Ru Ru Ru Ru Ru Ru Ru Ru Ru Ru Ru Ru Ru Ru Ru Ru Ru Ru Ru Ru Ru Cu Cu Cu Cu Cu Cu Cu Cu Cu Cu Cu Cu Cu Cu Cu Cu Cu Cu Cu Cu Cu Cu Cu Cu Cu Cu Cu Cu Cu Cu Cu Cu Cu Cu Cu Cu Cu Cu Cu Cu Cu Cu Cu Cu Cu Cu Cu Cu Cu Cu Cu Cu Cu Cu Cu Cu Cu Cu Cu Cu Cu Cu Cu Cu Cu Cu Cu Cu Cu Cu Cu Cu Cu Cu Cu Cu Cu Cu Cu Cu Cu Cu Cu Cu Cu Cu Cu Cu Cu Cu Cu Cu Cu Cu Cu Cu Cu Cu Cu Cu Cu Cu Cu Cu Cu Cu Cu Cu Cu Cu Cu Cu Cu Cu Cu Cu Cu Cu Cu Cu Cu Cu Cu Cu Cu Cu Cu Cu Cu Cu Cu Cu Cu Cu Cu Cu Cu Cu Cu Cu Cu Cu Cu Cu Cu Cu Cu Cu Cu Cu Cu Cu Cu Cu Cu Cu Cu Cu Cu Cu Cu Cu Cu Cu Cu Cu Cu Cu Cu Cu Cu Cu Cu Cu Cu Cu Cu Cu Cu Cu Cu Cu Cu Cu Cu Cu Cu Cu Cu Cu Cu Cu Cu Cu Cu Cu Cu Cu Cu Cu Cu Cu Cu Cu Cu Cu Cu Cu Cu Cu Cu Cu Cu Cu Cu Cu Cu Cu Cu Cu Cu Cu Cu Cu Cu Cu Cu Cu Cu Cu Cu Cu Zr", "lowest_form_A": [[-15.15, 4.38, 19.22], [-3.14, 3.22, 19.2], [-2.56, 0.69, 19.21], [-8.22, 4.76, 19.21], [-5.67, 4.04, 19.2], [-5.11, 1.44, 19.2], [-10.78, 5.44, 19.21], [-7.6, 2.21, 19.21], [-6.98, -0.37, 19.22], [-12.61, 3.62, 19.21], [-10.09, 2.89, 19.21], [-9.49, 0.32, 19.22], [-6.3, 6.56, 19.22], [5.71, 5.42, 19.2], [6.29, 2.88, 19.21], [0.62, 6.95, 19.21], [3.18, 6.23, 19.2], [3.74, 3.63, 19.2], [-1.93, 7.63, 19.21], [1.25, 4.4, 19.21], [1.86, 1.82, 19.22], [-3.76, 5.81, 19.21], [-1.25, 5.08, 19.21], [-0.64, 2.51, 19.22], [-12.62, 13.13, 19.22], [-0.62, 11.98, 19.2], [-0.04, 9.44, 19.21], [-5.7, 13.52, 19.21], [-3.14, 12.8, 19.2], [-2.58, 10.2, 19.2], [-8.25, 14.2, 19.21], [-5.07, 10.97, 19.21], [-4.46, 8.39, 19.22], [-10.09, 12.38, 19.21], [-7.57, 11.64, 19.21], [-6.96, 9.08, 19.22], [-2.05, 1.56, 21.5], [-12.31, 1.55, 21.6], [-13.63, 3.63, 21.5], [-8.44, -0.75, 21.44], [-9.72, 1.51, 21.48], [-11.02, 3.68, 21.46], [-5.84, -0.76, 21.48], [-7.1, 1.33, 21.5], [-8.45, 3.56, 21.46], [-3.31, -0.72, 21.46], [-4.51, 1.46, 21.6], [-5.96, 3.51, 21.6], [-7.22, 5.77, 21.48], [6.8, 3.75, 21.5], [-3.46, 3.74, 21.6], [-4.78, 5.82, 21.5], [0.41, 1.44, 21.44], [-0.87, 3.7, 21.48], [-2.17, 5.87, 21.46], [3.01, 1.43, 21.48], [1.75, 3.52, 21.5], [0.4, 5.75, 21.46], [5.54, 1.46, 21.46], [4.34, 3.64, 21.6], [2.89, 5.7, 21.6], [1.63, 7.96, 21.48], [0.48, 10.32, 21.5], [-9.78, 10.31, 21.6], [-11.1, 12.38, 21.5], [-5.91, 8.01, 21.44], [-7.19, 10.26, 21.48], [-8.49, 12.44, 21.46], [-3.31, 8.0, 21.48], [-4.57, 10.09, 21.5], [-5.92, 12.32, 21.46], [-0.78, 8.03, 21.46], [-1.98, 10.21, 21.6], [-3.43, 12.26, 21.6], [-4.69, 14.53, 21.48], [-1.04, 1.06, 12.83], [-4.22, 4.37, 12.83], [-3.57, 1.83, 12.83], [-9.25, 5.86, 12.82], [-6.66, 5.11, 12.76], [-6.12, 2.52, 12.82], [-5.47, 0.01, 12.83], [-8.68, 3.18, 12.78], [-8.04, 0.69, 12.82], [-7.38, -1.82, 12.81], [-11.19, 4.04, 12.83], [-10.58, 1.44, 12.83], [-6.32, 6.56, 14.96], [-3.17, 3.26, 14.96], [-2.54, 0.72, 14.95], [-8.21, 4.72, 14.9], [-5.7, 3.99, 14.94], [-5.06, 1.45, 14.96], [-10.74, 5.46, 14.93], [-7.59, 2.18, 14.94], [-6.96, -0.38, 14.94], [-12.65, 3.63, 14.94], [-10.13, 2.9, 14.93], [-9.49, 0.35, 14.95], [-1.06, 1.07, 17.1], [-4.21, 4.36, 17.11], [-3.59, 1.8, 17.12], [-9.28, 5.81, 17.08], [-6.75, 5.09, 17.1], [-6.12, 2.55, 17.12], [-5.49, -0.02, 17.1], [-8.65, 3.28, 17.07], [-8.02, 0.72, 17.1], [-13.69, 4.73, 17.1], [-11.16, 4.0, 17.08], [-10.54, 1.44, 17.1], [7.82, 3.28, 12.84], [4.61, 6.57, 12.82], [5.29, 4.01, 12.83], [-0.37, 8.01, 12.84], [2.11, 7.25, 12.83], [2.73, 4.7, 12.83], [3.4, 2.19, 12.81], [0.19, 5.42, 12.84], [0.82, 2.88, 12.81], [1.46, 0.37, 12.82], [-2.34, 6.23, 12.84], [-1.71, 3.64, 12.84], [2.53, 8.74, 14.94], [5.68, 5.46, 14.96], [6.32, 2.91, 14.96], [0.63, 6.91, 14.92], [3.16, 6.18, 14.95], [3.79, 3.64, 14.96], [-1.9, 7.66, 14.92], [1.26, 4.35, 14.94], [1.89, 1.81, 14.94], [-3.8, 5.82, 14.95], [-1.27, 5.09, 14.92], [-0.64, 2.54, 14.95], [7.79, 3.26, 17.11], [4.64, 6.55, 17.11], [5.26, 3.99, 17.12], [-0.43, 8.0, 17.08], [2.1, 7.28, 17.1], [2.73, 4.73, 17.11], [3.36, 2.17, 17.1], [0.2, 5.46, 17.08], [0.84, 2.91, 17.1], [-4.84, 6.92, 17.1], [-2.31, 6.19, 17.08], [-1.69, 3.63, 17.1], [1.49, 9.82, 12.82], [-1.72, 13.13, 12.83], [-1.04, 10.57, 12.83], [-6.7, 14.6, 12.83], [-4.2, 13.82, 12.83], [-3.59, 11.26, 12.83], [-2.92, 8.77, 12.82], [-6.14, 12.0, 12.84], [-5.51, 9.45, 12.81], [-4.84, 6.94, 12.82], [-8.66, 12.81, 12.83], [-8.04, 10.23, 12.83], [-3.79, 15.3, 14.94], [-0.65, 12.02, 14.96], [-0.01, 9.47, 14.94], [-5.69, 13.48, 14.92], [-3.16, 12.75, 14.96], [-2.54, 10.21, 14.96], [-8.22, 14.23, 14.92], [-5.06, 10.93, 14.93], [-4.42, 8.38, 14.94], [-10.12, 12.39, 14.94], [-7.6, 11.66, 14.92], [-6.96, 9.11, 14.95], [1.47, 9.83, 17.1], [-1.68, 13.12, 17.12], [-1.06, 10.56, 17.12], [-6.75, 14.57, 17.08], [-4.22, 13.85, 17.1], [-3.6, 11.3, 17.12], [-2.96, 8.74, 17.1], [-6.12, 12.03, 17.08], [-5.49, 9.48, 17.1], [-11.17, 13.49, 17.1], [-8.64, 12.76, 17.08], [-8.01, 10.2, 17.1], [-0.84, 0.69, 0.18], [-10.98, 0.72, 0.23], [-12.25, 2.94, 0.24], [-7.17, -1.47, 0.18], [-8.46, 0.69, 0.18], [-9.73, 2.9, 0.19], [-10.95, 5.1, 0.19], [-5.89, 0.7, 0.22], [-7.21, 2.85, 0.23], [-8.44, 5.05, 0.19], [-3.33, 0.69, 0.23], [-4.65, 2.89, 0.28], [-5.92, 5.07, 0.22], [-14.76, 4.34, 2.27], [-9.71, -0.05, 2.27], [-10.98, 2.15, 2.28], [-12.24, 4.36, 2.28], [-7.19, -0.04, 2.26], [-8.47, 2.14, 2.26], [-9.72, 4.34, 2.26], [-4.64, -0.04, 2.27], [-5.93, 2.14, 2.29], [-7.18, 4.33, 2.26], [-2.11, -0.05, 2.27], [-3.38, 2.14, 2.29], [-4.65, 4.35, 2.28], [-10.98, 3.6, 4.33], [-5.93, -0.78, 4.33], [-7.2, 1.39, 4.32], [-8.46, 3.59, 4.31], [-3.39, -0.78, 4.33], [-4.66, 1.41, 4.34], [-5.92, 3.6, 4.32], [-7.18, 5.78, 4.32], [-2.13, 1.4, 4.34], [-12.25, 1.41, 4.36], [-13.5, 3.61, 4.35], [-8.45, -0.79, 4.34], [-9.72, 1.4, 4.34], [-9.72, 2.85, 6.39], [-11.01, 5.06, 6.37], [-5.94, 0.66, 6.4], [-7.19, 2.82, 6.33], [-8.46, 5.04, 6.36], [-3.41, 0.67, 6.4], [-4.67, 2.86, 6.4], [-5.88, 5.07, 6.33], [-0.88, 0.67, 6.42], [-10.99, 0.65, 6.42], [-12.24, 2.86, 6.42], [-7.18, -1.52, 6.43], [-8.47, 0.66, 6.42], [-8.43, 2.18, 8.46], [-9.76, 4.32, 8.41], [-4.7, -0.09, 8.44], [-5.92, 2.12, 8.47], [-7.08, 4.28, 8.26], [-2.17, -0.08, 8.45], [-3.42, 2.1, 8.49], [-4.61, 4.31, 8.45], [-14.78, 4.32, 8.51], [-9.72, -0.06, 8.52], [-10.97, 2.09, 8.46], [-12.27, 4.32, 8.48], [-7.2, -0.05, 8.51], [-12.19, 1.37, 10.58], [-9.54, 1.5, 10.55], [-13.55, 3.52, 10.57], [-5.98, -0.94, 10.55], [-10.93, 3.5, 10.44], [-3.54, -0.94, 10.45], [-4.69, 1.25, 10.58], [-7.11, 1.49, 10.56], [-2.23, 1.33, 10.57], [-5.63, 3.5, 10.53], [-8.45, -0.75, 10.6], [8.01, 2.88, 0.18], [-2.13, 2.91, 0.22], [-3.4, 5.13, 0.23], [1.68, 0.72, 0.18], [0.39, 2.88, 0.18], [-0.88, 5.09, 0.19], [-2.1, 7.29, 0.19], [2.96, 2.89, 0.22], [1.64, 5.04, 0.23], [0.42, 7.24, 0.19], [5.51, 2.88, 0.24], [4.2, 5.08, 0.28], [2.93, 7.25, 0.22], [-5.91, 6.53, 2.26], [-0.87, 2.14, 2.26], [-2.14, 4.35, 2.27], [-3.38, 6.56, 2.26], [1.65, 2.16, 2.26], [0.38, 4.34, 2.27], [-0.86, 6.53, 2.26], [4.2, 2.16, 2.28], [2.92, 4.34, 2.3], [1.67, 6.52, 2.28], [6.74, 2.13, 2.27], [5.46, 4.33, 2.3], [4.2, 6.54, 2.3], [-2.13, 5.8, 4.32], [2.91, 1.42, 4.33], [1.64, 3.61, 4.34], [0.4, 5.8, 4.32], [5.45, 1.41, 4.33], [4.18, 3.6, 4.35], [2.93, 5.79, 4.36], [1.68, 7.98, 4.34], [6.72, 3.58, 4.34], [-3.4, 3.6, 4.34], [-4.64, 5.81, 4.32], [0.39, 1.41, 4.34], [-0.88, 3.6, 4.33], [-0.88, 5.06, 6.37], [-2.15, 7.26, 6.38], [2.88, 2.88, 6.39], [1.65, 5.07, 6.39], [0.4, 7.26, 6.38], [5.43, 2.84, 6.4], [4.19, 5.04, 6.43], [2.95, 7.25, 6.42], [7.97, 2.82, 6.42], [-2.15, 2.85, 6.4], [-3.38, 5.06, 6.38], [1.65, 0.69, 6.42], [0.36, 2.87, 6.41], [0.38, 4.36, 8.44], [-0.89, 6.53, 8.39], [4.08, 2.16, 8.42], [2.89, 4.36, 8.47], [1.68, 6.57, 8.44], [6.68, 2.04, 8.5], [5.43, 4.25, 8.5], [4.22, 6.48, 8.5], [-5.95, 6.44, 8.52], [-0.91, 2.11, 8.5], [-2.12, 4.29, 8.43], [-3.42, 6.49, 8.46], [1.58, 2.17, 8.49], [1.57, 8.12, 10.54], [-3.22, 3.52, 10.59], [-0.73, 3.61, 10.52], [-4.68, 5.68, 10.57], [2.65, 1.33, 10.55], [-2.08, 5.68, 10.44], [4.97, 1.49, 10.5], [1.66, 3.7, 10.55], [4.04, 3.68, 10.59], [0.42, 5.94, 10.43], [6.62, 3.35, 10.59], [2.9, 5.9, 10.58], [0.28, 1.38, 10.6], [1.69, 9.44, 0.18], [-8.45, 9.48, 0.22], [-9.72, 11.7, 0.24], [-4.64, 7.29, 0.18], [-5.93, 9.45, 0.18], [-7.2, 11.66, 0.19], [-8.42, 13.86, 0.19], [-3.36, 9.46, 0.22], [-4.68, 11.61, 0.24], [-5.9, 13.81, 0.19], [-0.8, 9.45, 0.24], [-2.12, 11.65, 0.28], [-3.4, 13.82, 0.22], [-12.23, 13.1, 2.27], [-7.19, 8.7, 2.26], [-8.46, 10.91, 2.28], [-9.71, 13.12, 2.27], [-4.66, 8.73, 2.26], [-5.94, 10.9, 2.27], [-7.18, 13.1, 2.26], [-2.12, 8.73, 2.28], [-3.4, 10.91, 2.3], [-4.65, 13.09, 2.28], [0.42, 8.71, 2.28], [-0.86, 10.9, 2.31], [-2.12, 13.11, 2.3], [-8.45, 12.35, 4.33], [-3.4, 8.0, 4.34], [-4.68, 10.17, 4.34], [-5.93, 12.35, 4.32], [-0.86, 7.98, 4.33], [-2.14, 10.17, 4.36], [-3.4, 12.36, 4.36], [-4.65, 14.55, 4.34], [0.4, 10.16, 4.35], [-9.71, 10.16, 4.36], [-10.97, 12.36, 4.35], [-5.93, 7.97, 4.34], [-7.2, 10.15, 4.33], [-7.2, 11.59, 6.37], [-8.46, 13.8, 6.38], [-3.44, 9.44, 6.42], [-4.68, 11.62, 6.4], [-5.93, 13.8, 6.38], [-0.89, 9.43, 6.41], [-2.15, 11.62, 6.42], [-3.39, 13.82, 6.41], [1.66, 9.43, 6.43], [-8.46, 9.38, 6.41], [-9.71, 11.6, 6.41], [-4.67, 7.24, 6.41], [-5.96, 9.4, 6.41], [-5.93, 10.84, 8.44], [-7.2, 13.02, 8.39], [-2.22, 8.71, 8.45], [-3.43, 10.9, 8.48], [-4.65, 13.09, 8.43], [0.36, 8.72, 8.47], [-0.9, 10.88, 8.49], [-2.12, 13.07, 8.49], [-12.23, 13.09, 8.52], [-7.23, 8.6, 8.51], [-8.44, 10.79, 8.44], [-9.71, 13.04, 8.47], [-4.72, 8.66, 8.52], [-4.78, 14.57, 10.52], [-9.63, 10.02, 10.59], [-7.06, 10.02, 10.53], [-10.96, 12.28, 10.56], [-3.5, 7.83, 10.56], [-8.38, 12.13, 10.47], [-1.04, 7.97, 10.46], [-4.61, 10.15, 10.55], [-2.2, 10.15, 10.58], [-5.88, 12.35, 10.41], [0.34, 10.21, 10.57], [-3.4, 12.4, 10.57], [-5.99, 7.82, 10.6], [-8.08, 4.44, 10.64]], "top_of_the_easiest_route_A": [[-15.15, 4.38, 19.22], [-3.14, 3.22, 19.2], [-2.56, 0.69, 19.21], [-8.22, 4.76, 19.21], [-5.67, 4.04, 19.2], [-5.11, 1.44, 19.2], [-10.78, 5.44, 19.21], [-7.6, 2.21, 19.21], [-6.98, -0.37, 19.22], [-12.61, 3.62, 19.21], [-10.09, 2.89, 19.21], [-9.49, 0.32, 19.22], [-6.3, 6.56, 19.22], [5.71, 5.42, 19.2], [6.29, 2.88, 19.21], [0.62, 6.95, 19.21], [3.18, 6.23, 19.2], [3.74, 3.63, 19.2], [-1.93, 7.63, 19.21], [1.25, 4.4, 19.21], [1.86, 1.82, 19.22], [-3.76, 5.81, 19.21], [-1.25, 5.08, 19.21], [-0.64, 2.51, 19.22], [-12.62, 13.13, 19.22], [-0.62, 11.98, 19.2], [-0.04, 9.44, 19.21], [-5.7, 13.52, 19.21], [-3.14, 12.8, 19.2], [-2.58, 10.2, 19.2], [-8.25, 14.2, 19.21], [-5.07, 10.97, 19.21], [-4.46, 8.39, 19.22], [-10.09, 12.38, 19.21], [-7.57, 11.64, 19.21], [-6.96, 9.08, 19.22], [-2.05, 1.56, 21.5], [-12.31, 1.55, 21.6], [-13.63, 3.63, 21.5], [-8.44, -0.75, 21.44], [-9.72, 1.51, 21.48], [-11.02, 3.68, 21.46], [-5.84, -0.76, 21.48], [-7.1, 1.33, 21.5], [-8.45, 3.56, 21.46], [-3.31, -0.72, 21.46], [-4.51, 1.46, 21.6], [-5.96, 3.51, 21.6], [-7.22, 5.77, 21.48], [6.8, 3.75, 21.5], [-3.46, 3.74, 21.6], [-4.78, 5.82, 21.5], [0.41, 1.44, 21.44], [-0.87, 3.7, 21.48], [-2.17, 5.87, 21.46], [3.01, 1.43, 21.48], [1.75, 3.52, 21.5], [0.4, 5.75, 21.46], [5.54, 1.46, 21.46], [4.34, 3.64, 21.6], [2.89, 5.7, 21.6], [1.63, 7.96, 21.48], [0.48, 10.32, 21.5], [-9.78, 10.31, 21.6], [-11.1, 12.38, 21.5], [-5.91, 8.01, 21.44], [-7.19, 10.26, 21.48], [-8.49, 12.44, 21.46], [-3.31, 8.0, 21.48], [-4.57, 10.09, 21.5], [-5.92, 12.32, 21.46], [-0.78, 8.03, 21.46], [-1.98, 10.21, 21.6], [-3.43, 12.26, 21.6], [-4.69, 14.53, 21.48], [-1.03, 1.08, 12.83], [-4.24, 4.38, 12.83], [-3.57, 1.84, 12.84], [-9.23, 5.84, 12.83], [-6.73, 5.07, 12.82], [-6.13, 2.51, 12.84], [-5.48, 0.02, 12.83], [-8.67, 3.26, 12.84], [-8.04, 0.71, 12.82], [-7.38, -1.81, 12.82], [-11.21, 4.04, 12.81], [-10.52, 1.48, 12.86], [-6.33, 6.56, 14.93], [-3.17, 3.28, 14.97], [-2.54, 0.73, 14.96], [-8.22, 4.73, 14.92], [-5.69, 4.0, 14.95], [-5.07, 1.46, 14.96], [-10.75, 5.48, 14.92], [-7.6, 2.18, 14.94], [-6.96, -0.37, 14.95], [-12.65, 3.64, 14.97], [-10.14, 2.92, 14.95], [-9.5, 0.35, 14.97], [-1.06, 1.08, 17.1], [-4.21, 4.37, 17.11], [-3.6, 1.81, 17.12], [-9.28, 5.82, 17.07], [-6.75, 5.1, 17.1], [-6.12, 2.55, 17.11], [-5.49, -0.01, 17.1], [-8.65, 3.28, 17.08], [-8.02, 0.72, 17.1], [-13.7, 4.74, 17.1], [-11.16, 4.01, 17.08], [-10.54, 1.45, 17.1], [7.82, 3.28, 12.8], [4.61, 6.56, 12.83], [5.29, 4.02, 12.82], [-0.38, 8.03, 12.84], [2.12, 7.26, 12.84], [2.72, 4.7, 12.83], [3.37, 2.21, 12.83], [0.18, 5.44, 12.84], [0.8, 2.9, 12.82], [1.47, 0.39, 12.83], [-2.34, 6.25, 12.84], [-1.73, 3.66, 12.83], [2.52, 8.74, 14.93], [5.68, 5.46, 14.95], [6.32, 2.92, 14.93], [0.63, 6.92, 14.92], [3.16, 6.19, 14.95], [3.79, 3.65, 14.96], [-1.9, 7.67, 14.94], [1.26, 4.37, 14.94], [1.89, 1.82, 14.95], [-3.8, 5.83, 14.94], [-1.28, 5.1, 14.93], [-0.65, 2.55, 14.95], [7.79, 3.27, 17.09], [4.64, 6.56, 17.11], [5.26, 3.99, 17.11], [-0.43, 8.01, 17.08], [2.1, 7.29, 17.1], [2.73, 4.74, 17.11], [3.36, 2.18, 17.1], [0.2, 5.47, 17.08], [0.83, 2.92, 17.1], [-4.85, 6.92, 17.09], [-2.32, 6.19, 17.08], [-1.69, 3.64, 17.1], [1.48, 9.85, 12.8], [-1.75, 13.17, 12.85], [-1.07, 10.54, 12.82], [-6.73, 14.63, 12.84], [-4.22, 13.84, 12.86], [-3.6, 11.28, 12.79], [-2.95, 8.76, 12.85], [-6.16, 12.08, 12.82], [-5.48, 9.5, 12.73], [-4.85, 6.94, 12.81], [-8.68, 12.82, 12.82], [-8.04, 10.25, 12.8], [-3.79, 15.32, 14.96], [-0.65, 12.03, 14.95], [-0.0, 9.48, 14.96], [-5.7, 13.5, 14.92], [-3.17, 12.74, 14.97], [-2.55, 10.22, 14.97], [-8.23, 14.23, 14.92], [-5.08, 10.94, 14.9], [-4.44, 8.4, 14.93], [-10.12, 12.4, 14.94], [-7.6, 11.67, 14.92], [-6.95, 9.12, 14.9], [1.46, 9.83, 17.11], [-1.68, 13.12, 17.12], [-1.07, 10.56, 17.12], [-6.75, 14.58, 17.08], [-4.22, 13.86, 17.1], [-3.6, 11.31, 17.12], [-2.96, 8.74, 17.1], [-6.12, 12.04, 17.07], [-5.49, 9.48, 17.09], [-11.17, 13.49, 17.1], [-8.64, 12.76, 17.07], [-8.01, 10.2, 17.09], [-0.83, 0.67, 0.18], [-10.97, 0.7, 0.22], [-12.24, 2.92, 0.24], [-7.16, -1.49, 0.18], [-8.45, 0.67, 0.18], [-9.72, 2.88, 0.19], [-10.94, 5.08, 0.19], [-5.88, 0.68, 0.22], [-7.2, 2.83, 0.23], [-8.42, 5.03, 0.19], [-3.33, 0.67, 0.23], [-4.64, 2.87, 0.28], [-5.91, 5.04, 0.22], [-14.74, 4.3, 2.27], [-9.69, -0.09, 2.26], [-10.96, 2.11, 2.28], [-12.22, 4.32, 2.28], [-7.17, -0.07, 2.27], [-8.45, 2.1, 2.27], [-9.69, 4.3, 2.26], [-4.63, -0.07, 2.28], [-5.91, 2.11, 2.3], [-7.16, 4.29, 2.26], [-2.1, -0.09, 2.27], [-3.37, 2.11, 2.3], [-4.64, 4.31, 2.3], [-10.96, 3.54, 4.32], [-5.9, -0.83, 4.35], [-7.18, 1.35, 4.35], [-8.42, 3.54, 4.3], [-3.37, -0.84, 4.34], [-4.64, 1.35, 4.35], [-5.9, 3.54, 4.34], [-7.14, 5.72, 4.31], [-2.11, 1.34, 4.34], [-12.22, 1.35, 4.35], [-13.48, 3.55, 4.35], [-8.43, -0.84, 4.35], [-9.7, 1.33, 4.33], [-9.66, 2.78, 6.34], [-10.95, 4.97, 6.38], [-5.92, 0.6, 6.43], [-7.15, 2.78, 6.39], [-8.4, 4.97, 6.35], [-3.39, 0.59, 6.4], [-4.63, 2.79, 6.41], [-5.86, 4.99, 6.38], [-0.84, 0.58, 6.41], [-10.96, 0.57, 6.4], [-12.21, 2.78, 6.39], [-7.15, -1.59, 6.43], [-8.44, 0.57, 6.44], [-8.38, 2.03, 8.45], [-9.63, 4.23, 8.37], [-4.66, -0.18, 8.47], [-5.87, 2.04, 8.49], [-7.09, 4.26, 8.4], [-2.14, -0.16, 8.45], [-3.38, 2.01, 8.48], [-4.58, 4.22, 8.48], [-14.75, 4.21, 8.51], [-9.76, -0.18, 8.58], [-10.88, 2.03, 8.38], [-12.18, 4.19, 8.48], [-7.17, -0.17, 8.52], [-7.22, 5.78, 10.48], [-9.39, 1.35, 10.58], [-13.45, 3.57, 10.57], [-5.88, -1.06, 10.57], [-10.69, 3.46, 10.44], [-3.43, -1.06, 10.45], [-6.98, 1.28, 10.58], [-4.61, 1.2, 10.57], [-8.24, 3.58, 10.42], [-2.16, 1.27, 10.56], [-5.82, 3.54, 10.55], [-8.43, -0.9, 10.6], [8.02, 2.86, 0.17], [-2.12, 2.89, 0.22], [-3.39, 5.11, 0.24], [1.69, 0.7, 0.18], [0.4, 2.86, 0.18], [-0.87, 5.07, 0.19], [-2.09, 7.27, 0.19], [2.96, 2.87, 0.22], [1.65, 5.02, 0.23], [0.43, 7.22, 0.19], [5.52, 2.86, 0.23], [4.21, 5.06, 0.28], [2.94, 7.24, 0.22], [-5.89, 6.49, 2.25], [-0.85, 2.1, 2.26], [-2.12, 4.31, 2.28], [-3.37, 6.52, 2.28], [1.68, 2.12, 2.26], [0.4, 4.29, 2.26], [-0.84, 6.49, 2.25], [4.22, 2.12, 2.28], [2.94, 4.3, 2.29], [1.69, 6.48, 2.27], [6.76, 2.1, 2.26], [5.48, 4.29, 2.29], [4.21, 6.5, 2.3], [-2.1, 5.74, 4.33], [2.94, 1.36, 4.34], [1.67, 3.54, 4.34], [0.42, 5.72, 4.32], [5.48, 1.35, 4.32], [4.21, 3.54, 4.34], [2.95, 5.73, 4.34], [1.7, 7.92, 4.33], [6.75, 3.53, 4.32], [-3.37, 3.54, 4.35], [-4.62, 5.75, 4.34], [0.42, 1.35, 4.34], [-0.85, 3.53, 4.33], [-0.84, 4.95, 6.37], [-2.1, 7.17, 6.39], [2.93, 2.79, 6.41], [1.69, 4.97, 6.39], [0.43, 7.15, 6.36], [5.47, 2.78, 6.38], [4.21, 4.97, 6.41], [2.97, 7.17, 6.4], [8.02, 2.77, 6.37], [-2.11, 2.76, 6.4], [-3.35, 4.98, 6.41], [1.69, 0.59, 6.43], [0.42, 2.76, 6.4], [0.44, 4.2, 8.44], [-0.85, 6.37, 8.4], [4.18, 2.04, 8.44], [2.95, 4.24, 8.48], [1.72, 6.43, 8.41], [6.74, 2.03, 8.4], [5.46, 4.2, 8.47], [4.24, 6.41, 8.48], [-5.86, 6.42, 8.47], [-0.84, 2.0, 8.49], [-2.08, 4.16, 8.45], [-3.35, 6.4, 8.49], [1.68, 2.02, 8.51], [1.66, 7.89, 10.47], [-3.32, 3.4, 10.59], [-0.71, 3.45, 10.54], [-4.64, 5.62, 10.56], [2.96, 1.22, 10.55], [-2.06, 5.47, 10.49], [5.42, 1.3, 10.41], [1.76, 3.53, 10.56], [4.17, 3.47, 10.57], [0.49, 5.71, 10.4], [6.65, 3.46, 10.54], [2.99, 5.76, 10.56], [0.43, 1.31, 10.6], [1.7, 9.43, 0.18], [-8.44, 9.46, 0.22], [-9.71, 11.68, 0.24], [-4.63, 7.27, 0.18], [-5.92, 9.43, 0.18], [-7.19, 11.64, 0.19], [-8.41, 13.84, 0.2], [-3.35, 9.44, 0.22], [-4.67, 11.59, 0.23], [-5.9, 13.79, 0.19], [-0.8, 9.43, 0.23], [-2.11, 11.63, 0.28], [-3.38, 13.8, 0.22], [-12.21, 13.06, 2.27], [-7.17, 8.67, 2.25], [-8.44, 10.87, 2.28], [-9.69, 13.08, 2.28], [-4.64, 8.69, 2.26], [-5.92, 10.86, 2.27], [-7.16, 13.06, 2.26], [-2.1, 8.69, 2.28], [-3.38, 10.87, 2.3], [-4.64, 13.05, 2.28], [0.44, 8.66, 2.27], [-0.84, 10.86, 2.3], [-2.11, 13.07, 2.3], [-8.43, 12.3, 4.33], [-3.37, 7.94, 4.35], [-4.64, 10.11, 4.35], [-5.9, 12.3, 4.33], [-0.84, 7.91, 4.31], [-2.11, 10.11, 4.35], [-3.37, 12.3, 4.36], [-4.64, 14.49, 4.33], [0.43, 10.1, 4.34], [-9.69, 10.11, 4.35], [-10.95, 12.31, 4.35], [-5.89, 7.92, 4.32], [-7.17, 10.1, 4.32], [-7.18, 11.52, 6.36], [-8.43, 13.73, 6.4], [-3.38, 9.38, 6.45], [-4.64, 11.55, 6.42], [-5.9, 13.73, 6.4], [-0.86, 9.32, 6.37], [-2.12, 11.54, 6.41], [-3.39, 13.74, 6.4], [1.69, 9.35, 6.43], [-8.43, 9.33, 6.39], [-9.69, 11.54, 6.41], [-4.61, 7.18, 6.42], [-5.9, 9.33, 6.38], [-5.94, 10.73, 8.38], [-7.14, 12.92, 8.43], [-2.16, 8.61, 8.49], [-3.43, 10.85, 8.56], [-4.67, 12.98, 8.52], [0.38, 8.55, 8.43], [-0.9, 10.72, 8.42], [-2.11, 13.0, 8.43], [-12.19, 12.99, 8.49], [-7.16, 8.54, 8.45], [-8.43, 10.72, 8.45], [-9.65, 12.94, 8.5], [-4.64, 8.63, 8.55], [-4.75, 14.51, 10.52], [-9.66, 10.01, 10.58], [-7.09, 9.86, 10.5], [-10.92, 12.21, 10.57], [-3.46, 7.71, 10.59], [-8.18, 12.02, 10.52], [-1.05, 7.68, 10.47], [-5.4, 11.52, 10.54], [-2.42, 9.97, 10.61], [0.22, 9.75, 10.58], [-3.32, 12.5, 10.59], [-5.89, 7.82, 10.58], [-12.08, 1.21, 10.68]]}, "run_times": ["search for forms and paths on the learned potential PET-MAD, 8 runs (107 to 417 atoms): 3 to 4,413 s each on 8 vCPUs (AMD EPYC).", "search for forms and paths on the learned potential PET-MAD, 2 runs (416 to 418 atoms): 5,691 to 5,757 s each on 60 vCPUs (AMD EPYC, Intel Xeon).", "force constants on the learned potential PET-MAD, from which DFT's optimiser starts, 24 runs (416 to 417 atoms): 64 to 138 s each on 32 vCPUs (AMD EPYC, Intel Xeon).", "r²SCAN relaxations of forms, paths and saddles in the DFT code, 3 runs (416 to 417 atoms): 1,073 to 3,127 s each on 32 vCPUs (AMD EPYC 9755, Intel Xeon 6975P-C).", "search for forms and paths on the learned potential PET-MAD, 7 runs (416 to 417 atoms): 2 to 894 s each on 32 vCPUs (AMD EPYC, Intel Xeon).", "r²SCAN single point, with a search for lower electronic states, in the DFT code, 12 runs (108 to 417 atoms): 33 to 313 s each on one H100.", "PBEsol stresses of the perfect crystal, for its lattice, in the DFT code (1 atoms): 4 s on 16 vCPUs (AMD EPYC).", "PBEsol single point, with a search for lower electronic states, in the DFT code, 5 runs (416 to 417 atoms): 63 to 95 s each on one H100.", "RPBE stresses of the perfect crystal, for its lattice, in the DFT code (1 atoms): 5 s on 16 vCPUs (AMD EPYC).", "RPBE single point, with a search for lower electronic states, in the DFT code, 5 runs (416 to 417 atoms): 82 to 99 s each on one H100.", "r²SCAN relaxations of forms, paths and saddles in the DFT code, 26 runs (416 atoms): 19 to 112 s each on one H100.", "r²SCAN relaxations of forms, paths and saddles in the DFT code, 5 runs (107 to 108 atoms): 172 to 325 s each on 8 vCPUs (AMD EPYC 9755, Intel Xeon 6975P-C).", "PBEsol single point, with a search for lower electronic states, in the DFT code, 4 runs (107 to 108 atoms): 311 to 636 s each on 8 vCPUs (AMD EPYC, AMD EPYC 9755).", "RPBE single point, with a search for lower electronic states, in the DFT code, 4 runs (107 to 108 atoms): 339 to 738 s each on 8 vCPUs (AMD EPYC, AMD EPYC 9755).", "r²SCAN single point, with a search for lower electronic states, in the DFT code, 5 runs (107 to 108 atoms): 371 to 861 s each on 16 vCPUs (AMD EPYC, AMD EPYC 9755, Intel Xeon 6975P-C)."]}